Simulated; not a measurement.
{"formula": "RbPdTe", "space_group": "C2/m", "property": "orbital make-up of the electronic states", "method": {"name": "r²SCAN+rVV10, with Löwdin's projections of the states", "program": "our DFT code", "known_error": "In our tests on 61 crystals, our DFT code and VASP agreed within 0.05 eV on a centre and 1 point on a share nine times in ten, but another choice of orbitals often changes a share by 10 to 60% of itself, and typically moves a centre by 0.1 eV, or by 0.3 for an early metal's d and 0.7 for a metal's p."}, "notes": ["Our DFT code projects the states on free atoms' orbitals, made orthogonal by Löwdin's method, and our own script averages over energy, so counts and shares are approximate.", "A shell's centre is the mean energy of the middle 80% of its filled states, over all its element's atoms, and its marks are the means around their 10% and 90% points. Its count includes its share of the bonds, so a formally empty shell has one too.", "Energies are from the Fermi level, and states are counted down to −12 eV, or −17 for Rb 4p, Te 5s and Te 5p. A shell may have gaps between its marks, so its centre is a mean and needn't be a level. Weight in a distant band can pull a mark far out, and the centre too.", "Densities of states are of both spins, and are converged to about 5%, except beside narrow peaks and in dips. Those at the Fermi level are averaged over about 0.1 eV, so beside a steep edge they take in its tail.", "The empty d shell of Rb isn't projected on, though those of Ca, Sr and Ba are. So the other atoms' figures take in part of that weight, and can read up to about a fifth higher than they would beside one of those three.", "The rest of the states lies in shells that aren't named, such as most elements' outer s, or in no orbital, as between the atoms. Most metals' empty p shells aren't projected on, so their neighbours' counts and shares take in part of that weight.", "These states are calculated without spin–orbit coupling, which would split Rb 4p and Te 5p."], "caution": "The crystal's structure or ground state is in some doubt; see the notes after the results.", "structure": {"cell": {"a": 13.425, "b": 4.625, "c": 6.536, "beta": 107.4}, "sites": [["Rb", "4i", 0.1063, 0, 0.295], ["Pd", "4i", 0.2073, 0, 0.8897], ["Te", "4i", 0.3772, 0, 0.2337]], "relaxed_in": "r²SCAN+rVV10", "starting_structure": "a guess, made by putting other elements into another crystal's structure, and relaxing or resizing it with learned potentials"}, "values": {"filled_shells": {"Rb 4p": {"electrons_per_atom": 6.0, "centre_eV": -11.77, "lower_mark_eV": -12.0, "upper_mark_eV": -11.4}, "Pd 4d": {"electrons_per_atom": 9.4, "centre_eV": -2.54, "lower_mark_eV": -4.4, "upper_mark_eV": -1.1}, "Te 5s": {"electrons_per_atom": 1.8, "centre_eV": -11.34, "lower_mark_eV": -12.1, "upper_mark_eV": -8.4}, "Te 5p": {"electrons_per_atom": 4.7, "centre_eV": -2.71, "lower_mark_eV": -4.8, "upper_mark_eV": -0.5}}, "states_at_the_fermi_level_per_eV_per_atom": 0.32, "mean_states_per_eV_per_atom_in_ranges_from_the_fermi_level": {"−1.5 to 0 eV": 0.64, "−0.3 to 0 eV": 0.33, "0 to 0.3 eV": 0.28, "0 to 1.5 eV": 0.21}, "shares_at_the_fermi_level_percent": {"Te 5p": 51, "Pd 4d": 37, "Te 5s": 2, "the rest": 11}, "states_at_the_fermi_level_per_eV_per_atom_of_its_element": {"Pd 4d": 0.35, "Te 5s": 0.016, "Te 5p": 0.48}}, "ground_state": {"method": "r²SCAN+rVV10", "program": "our DFT code", "energy_above_hull_meV_per_atom": 33, "magnetic_order": "none"}, "notes_on_the_results": {"notes": ["Within 1.5 eV of the Fermi level the density of states, per eV and atom and averaged over about 0.1 eV, is highest (1.02) at −1.20 eV. It stays above half of that from −1.38 to −0.28 eV. Within 1.5 eV of the Fermi level it is lowest (0.14) at the upper end of that range.", "The remaining notes are on the crystal's structure and ground state.", "Learned potentials relaxed some other structures of this formula and put them higher, and DFT didn't calculate them, so one may still be lower."]}, "run_times": {"this_property": ["Our DFT code, r²SCAN+rVV10 single point with density of states (6 atoms, 384 k-points, 2,475-point k-mesh for the density of states): 64 s on 16 vCPUs (Intel Xeon)."]}}